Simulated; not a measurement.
{"material": "I4/mmm Pt₂Si(100) on I-42d CdSnAs₂(100)", "family": "metals on semiconductors and insulators", "design": {"substrate": "CdSnAs2", "film": "Pt2Si", "fit": 1}, "method": "One abrupt interface between two stoichiometric slabs in vacuum, at 0 K, with the film strained to the substrate. Indices are on the axes of each space group's standard setting. Each crystal was relaxed beforehand in r²SCAN+rVV10 in VASP. The learned potential PET-MAD ranked its faces and endings, and with D3 chose the arrangement, and but for magnetic metals and some other magnets set the film's thinning and inner displacements and each slab's far face, which DFT holds as they are. r²SCAN+rVV10 in our DFT code (PAW, 480 eV, dipole correction) relaxed up to 6 Å on each side of the interface, and the same atoms of each slab alone, for up to three pairs of endings. The values are those of the pair with the highest work of separation less the cost of its two cuts, which is the potential's less what the bare slabs gain in DFT. Band edges are those of the unstrained bulk crystals in HSE06, plus any spin–orbit shift from r²SCAN in VASP, lined up by the atoms' potentials in each slab's middle, and followed to the interface along any field there.", "check_against_measurements": {"summary": "The barriers were compared with published measurements on 249 pairs, whatever face was measured and with a pair's two barriers related by its measured gap, and were 0.45 eV off for electrons and 0.53 for holes (root mean square), with the largest misses on wide gaps. Their differences between two substrates under one metal beat predicting none, though for electrons only narrowly without the gaps of over 5 eV, but those between two metals on one substrate didn't: they were 0.44 eV off against 0.38, though 70% of those measured at 0.2 eV or more had the right sign. The works were compared with those of 62 pairs, mostly from liquid drops on ceramics or glass and then raised by 28% (the median by which the solid metals' calculated surface energies exceed their liquids' measured surface tensions), and were 0.76 J/m² too high on average, most of all on nitrides, SiC and diamond, and their differences were worse than predicting none (1.04 against 0.54 J/m²). The dipole is unchecked. Where two metals' barriers were calculated to differ by 0.65 eV or more, the measured difference was typically a third of that, so a ranking of metals is the calculation's, and may not hold in real contacts. The 25 electron barriers that were calculated at 0.6 eV or less, with 1.5 eV or more for holes, were 0.5 eV too low on average. About a fifth of the library was added after this comparison: most of its magnets, ordered alloys and semimetals, every crystal of over 24 atoms, and those with Pr, Nd or a noble gas. Eleven electron barriers with those metals, seven of them Cr's, were then 0.77 eV off, or 0.43 without Cr on BN, which was 2.2 eV too low. Three more were stopped unfinished.", "properties": {"electron barrier": {"bar": "missed, with an error in a change of substrate of 0.63 eV, against a bar of 0.40 and 1.31 for predicting no change", "least_change_taken_as_resolved": "0.65 eV"}, "hole barrier": {"bar": "missed, with an error in a change of substrate of 0.80 eV, against a bar of 0.40 and 1.71 for predicting no change", "least_change_taken_as_resolved": "0.8 eV"}}, "failed": {"a barrier's change between two metals on one substrate": "an error of 0.44 eV, against a bar of 0.40 and 0.38 for predicting no change", "work of separation": "an error in a change of 1.04 J/m², against a bar of 0.45 and 0.54 for predicting no change"}}, "warnings": ["Nothing tests how far the two crystals would react in time, or whether this interface could be grown. Other faces, endings or oxygen contents can give very different values."], "caution": "Some of these results are doubtful; see the notes after them.", "substrate": {"formula": "CdSnAs2", "space_group": "I-42d", "lattice_lengths_A": [6.121, 6.121, 11.989], "face": "(100)", "cells_in_the_ending": 1, "outer_planes_before_relaxing": "As₂, Cd₂Sn₂ at 1.5 Å (the cut goes through a plane of As₄, and leaves it partly filled, with As₂)", "on_the_relaxed_bare_face": "each element's outermost atom lies at a depth of 0.0 Å for As, 1.6 Å for Sn and 1.8 Å for Cd", "hse06_gap_eV": 0.19, "r2scan_rvv10_gap_without_spin_orbit_coupling_eV": 0.05, "spin_orbit_coupling_included": true, "bare_ionisation_energy_eV": 4.97, "bare_electron_affinity_eV": 4.78}, "film": {"formula": "Pt2Si", "space_group": "I4/mmm", "lattice_lengths_A": [3.938, 3.938, 5.954], "face": "(100)", "cells_in_the_ending": 1, "outer_planes_before_relaxing": "Pt₂Si, Pt₂Si at 2.0 Å", "on_the_relaxed_bare_face": "each element's outermost atom lies at a depth of 0.0 Å for Si and 0.1 Å for Pt", "note": "The lattice lengths are the unstrained crystal's, and the bare levels the strained film's.", "bare_work_function_eV": 5.36}, "fit": "3 cells of Pt₂Si(100) on 1 of CdSnAs₂(100), with [001] along [010], in 73.4 Å² and 118 atoms; the film is strained by +2.8% and +1.5% in the plane and −2.6% along its normal", "values": {"electron_barrier_eV": -0.16, "hole_barrier_eV": 0.35, "work_of_separation_J_per_m2": 1.74, "shortest_distance_across_A": 2.43, "interface_dipole_eV": 0.74}, "standard_errors": {"electron_barrier_eV": 0.2, "hole_barrier_eV": 0.2, "interface_dipole_eV": 0.2}, "definitions": {"electron_barrier_eV": "The substrate's conduction edge less the Fermi level.", "hole_barrier_eV": "The Fermi level less the substrate's valence edge.", "work_of_separation_J_per_m2": "The energy to part the interface into two relaxed slabs, with the film still strained.", "shortest_distance_across_A": "The shortest distance between an atom of the substrate and one of the film.", "interface_dipole_eV": "How far joining raises the film's levels against the substrate's, from where a common vacuum level puts them.", "standard_errors": "Rough allowances for tied endings, a field in a slab, charge in r²SCAN's bands or a semimetal's gap on the k-mesh. They aren't statistical, and leave out the method's own error."}, "search": ["the learned potential PET-MAD, with D3's dispersion, relaxed 32 placings, and has a work of separation of 1.73 J/m² for this one", "CdSnAs₂ ends, before relaxing and in one cell of its face, in As₂, Cd₂Sn₂ at 1.5 Å (the cut goes through a plane of As₄, and leaves it partly filled, with As₂)", "Pt₂Si ends, before relaxing and in one cell of its face, in Pt₂Si, Pt₂Si at 2.0 Å"], "other_endings": [], "bonding": "shortest distance across 2.43 Å (Pt–As, the film's atom first); contacts within 1.17 times their covalent radii and 0.7 Å of both atoms' shortest: Pt–As 5.5 per nm² at 2.43–2.60 Å, Si–As 1.4 per nm² at 2.47 Å, Pt–Sn 4.1 per nm² at 2.66–2.73 Å, Pt–Cd 6.8 per nm² at 2.79–3.01 Å", "structure": {"cell_A": [[6.121, 0.0, 0.0], [0.0, 11.989, 0.0], [0.0, 0.0, 48.0]], "symbols": "As As Cd Cd Sn Sn As As As As Cd Cd Sn Sn As As As As Cd Cd Sn Sn As As As As Cd Cd Sn Sn As As As As Cd Cd Sn Sn As As As As Cd Cd Sn Sn As As As As Cd Cd Sn Sn As As As As Cd Cd Sn Sn As As Pt Pt Si Pt Pt Si Pt Pt Si Pt Pt Si Pt Pt Si Pt Pt Si Pt Pt Si Pt Pt Si Pt Pt Si Pt Pt Si Pt Pt Si Pt Pt Si Pt Pt Si Pt Pt Si Pt Pt Si Pt Pt Si Pt Pt Si Pt Pt Si", "substrate_atoms": 64, "positions_from_the_learned_potential_A": [[5.05, 0.55, 6.59], [0.71, 10.83, 6.71], [5.69, 2.39, 8.36], [3.65, 6.8, 8.57], [5.61, 8.91, 8.21], [2.97, 11.75, 8.17], [4.46, 10.51, 9.93], [1.38, 7.63, 9.6], [1.67, 1.54, 9.63], [4.61, 4.51, 9.58], [2.96, 8.92, 11.29], [0.07, 0.07, 11.19], [3.08, 3.05, 11.2], [0.05, 5.99, 11.17], [1.53, 4.5, 12.71], [4.56, 1.5, 12.74], [4.62, 7.49, 12.74], [1.53, 10.49, 12.76], [6.12, 3.0, 14.27], [3.06, 5.99, 14.27], [6.12, 8.99, 14.27], [3.06, 0.0, 14.27], [4.59, 10.49, 15.77], [1.5, 7.49, 15.8], [1.56, 1.5, 15.8], [4.59, 4.5, 15.83], [3.06, 8.99, 17.33], [6.12, 0.0, 17.33], [3.06, 3.0, 17.33], [6.12, 5.99, 17.33], [1.53, 4.5, 18.83], [4.56, 1.5, 18.86], [4.62, 7.49, 18.86], [1.53, 10.49, 18.89], [6.12, 3.0, 20.39], [3.06, 5.99, 20.39], [6.12, 8.99, 20.39], [3.06, 0.0, 20.39], [4.59, 10.49, 21.89], [1.5, 7.49, 21.92], [1.56, 1.5, 21.92], [4.59, 4.5, 21.95], [3.06, 8.99, 23.45], [6.12, 0.0, 23.45], [3.06, 3.0, 23.45], [6.12, 5.99, 23.45], [1.53, 4.5, 24.95], [4.56, 1.5, 24.98], [4.62, 7.49, 24.98], [1.53, 10.49, 25.01], [0.2, 2.82, 26.5], [2.95, 6.08, 26.48], [6.1, 9.03, 26.53], [3.07, 11.97, 26.49], [4.69, 10.67, 28.11], [1.46, 7.55, 28.11], [1.56, 1.26, 28.18], [4.64, 4.48, 27.7], [2.63, 9.58, 29.4], [5.87, 0.22, 30.25], [3.48, 2.75, 29.26], [5.8, 6.02, 29.49], [1.31, 4.03, 30.3], [5.54, 8.77, 30.6], [4.43, 4.22, 41.36], [1.09, 4.22, 41.36], [5.82, 6.22, 41.41], [1.28, 6.22, 39.49], [4.23, 6.22, 39.49], [2.76, 4.22, 39.63], [4.3, 4.22, 37.61], [1.22, 4.22, 37.61], [5.82, 6.22, 37.62], [1.27, 6.21, 35.7], [4.3, 6.21, 35.7], [2.78, 4.22, 35.69], [4.43, 4.23, 33.78], [1.28, 4.19, 33.78], [5.89, 6.21, 33.74], [1.44, 6.2, 31.88], [4.47, 6.5, 31.73], [3.09, 4.45, 31.9], [4.43, 8.22, 41.36], [1.09, 8.22, 41.36], [5.82, 10.22, 41.41], [1.28, 10.21, 39.49], [4.23, 10.21, 39.49], [2.76, 8.22, 39.63], [4.3, 8.22, 37.61], [1.22, 8.22, 37.61], [5.82, 10.22, 37.62], [1.23, 10.21, 35.7], [4.25, 10.23, 35.71], [2.76, 8.22, 35.71], [4.35, 8.23, 33.85], [1.18, 8.21, 33.82], [5.78, 10.25, 33.76], [1.2, 10.17, 31.76], [4.09, 10.28, 31.9], [2.74, 8.23, 32.03], [4.43, 0.22, 41.36], [1.09, 0.22, 41.36], [5.82, 2.22, 41.41], [1.28, 2.22, 39.49], [4.23, 2.22, 39.49], [2.76, 0.23, 39.63], [4.3, 0.23, 37.61], [1.22, 0.22, 37.61], [5.82, 2.23, 37.62], [1.24, 2.22, 35.69], [4.27, 2.24, 35.71], [2.74, 0.23, 35.71], [4.25, 0.26, 33.8], [1.14, 0.2, 33.81], [5.77, 2.19, 33.75], [1.08, 2.12, 31.86], [4.14, 2.17, 31.74], [2.65, 0.28, 31.95]], "relaxed_positions_A": [[5.05, 0.55, 6.59], [0.71, 10.83, 6.71], [5.69, 2.39, 8.36], [3.65, 6.8, 8.57], [5.61, 8.91, 8.21], [2.97, 11.75, 8.17], [4.46, 10.51, 9.93], [1.38, 7.63, 9.6], [1.67, 1.54, 9.63], [4.61, 4.51, 9.58], [2.96, 8.92, 11.29], [0.07, 0.07, 11.19], [3.08, 3.05, 11.2], [0.05, 5.99, 11.17], [1.53, 4.5, 12.71], [4.56, 1.5, 12.74], [4.62, 7.49, 12.74], [1.53, 10.49, 12.76], [6.12, 3.0, 14.27], [3.06, 5.99, 14.27], [6.12, 8.99, 14.27], [3.06, 0.0, 14.27], [4.59, 10.49, 15.77], [1.5, 7.49, 15.8], [1.56, 1.5, 15.8], [4.59, 4.5, 15.83], [3.06, 8.99, 17.33], [6.12, 0.0, 17.33], [3.06, 3.0, 17.33], [6.12, 5.99, 17.33], [1.53, 4.5, 18.83], [4.56, 1.5, 18.86], [4.62, 7.49, 18.86], [1.53, 10.49, 18.89], [6.12, 3.0, 20.39], [3.06, 5.99, 20.39], [6.12, 8.99, 20.39], [3.06, 0.0, 20.39], [4.59, 10.49, 21.89], [1.5, 7.49, 21.92], [1.56, 1.5, 21.92], [4.59, 4.5, 21.95], [3.06, 8.99, 23.45], [6.12, 0.0, 23.45], [3.06, 3.0, 23.45], [6.12, 5.99, 23.45], [1.53, 4.5, 24.95], [4.56, 1.5, 24.98], [4.62, 7.49, 24.98], [1.53, 10.49, 25.01], [0.11, 2.92, 26.54], [3.01, 6.02, 26.51], [6.13, 9.0, 26.51], [3.02, 12.01, 26.48], [4.75, 10.67, 28.1], [1.48, 7.52, 28.09], [1.59, 1.38, 28.15], [4.76, 4.68, 27.94], [2.62, 9.56, 29.38], [6.0, 0.38, 30.2], [3.45, 2.9, 29.35], [5.69, 6.47, 29.77], [1.12, 3.99, 30.29], [5.61, 9.3, 30.23], [4.42, 4.1, 41.41], [1.07, 4.1, 41.41], [5.8, 6.1, 41.46], [1.27, 6.1, 39.54], [4.22, 6.1, 39.54], [2.75, 4.11, 39.68], [4.28, 4.11, 37.66], [1.2, 4.1, 37.66], [5.8, 6.11, 37.67], [1.23, 6.13, 35.73], [4.27, 6.09, 35.74], [2.75, 4.11, 35.75], [4.37, 4.07, 33.86], [1.2, 4.11, 33.87], [5.81, 6.1, 33.76], [1.28, 6.07, 31.86], [4.16, 6.11, 31.96], [2.86, 4.08, 32.05], [4.42, 8.1, 41.41], [1.07, 8.1, 41.41], [5.8, 10.1, 41.46], [1.27, 10.1, 39.54], [4.22, 10.1, 39.54], [2.75, 8.1, 39.68], [4.28, 8.1, 37.66], [1.2, 8.1, 37.66], [5.8, 10.1, 37.67], [1.2, 10.09, 35.73], [4.25, 10.12, 35.76], [2.73, 8.11, 35.75], [4.32, 8.11, 33.9], [1.14, 8.12, 33.79], [5.78, 10.12, 33.76], [1.2, 10.16, 31.76], [4.06, 10.09, 31.93], [2.74, 8.06, 32.03], [4.42, 0.11, 41.41], [1.07, 0.11, 41.41], [5.8, 2.11, 41.46], [1.27, 2.11, 39.54], [4.22, 2.11, 39.54], [2.75, 0.11, 39.68], [4.28, 0.11, 37.66], [1.2, 0.11, 37.66], [5.8, 2.11, 37.67], [1.21, 2.1, 35.73], [4.25, 2.1, 35.76], [2.73, 0.1, 35.76], [4.27, 0.11, 33.84], [1.17, 0.09, 33.84], [5.76, 2.07, 33.79], [1.19, 2.1, 31.96], [4.19, 2.0, 31.74], [2.7, 0.15, 31.98]], "largest_force_eV_per_A": 0.022}, "notes_on_the_results": {"known_limit": "Against measurements of liquid metals on crystals with a gap, this method's works of separation did worse than predicting no change. They are those of ideal, clean faces, and can be many times the measured ones, above all on diamond, SiC and nitrides. Our DFT code often warns that a k-mesh, which is shifted off Γ, lacks the crystal's symmetry. For 107 bulk crystals with that warning, the HSE06 gaps were within 0.1 eV of VASP's. Its effect on the slabs is untested. ", "warnings": ["CdSnAs₂'s bare levels, and so the dipole, are those of its partly filled plane, and may be far from a real surface's. So may the line-up, where the crystals hardly bond.", "r²SCAN inverts CdSnAs₂'s bands, at least with spin–orbit coupling, so its shifts are those of its p and s levels at Γ, which were told apart once beforehand. Its edges are less sure for that.", "The Fermi level has reached r²SCAN's own conduction band, whose carriers hold it back, so the barriers are less sure. The edges are read just behind the relaxed atoms.", "A negative barrier's size isn't reliable, since the edges were corrected after the charge had settled, and the k-mesh misses the band's extremum. It means that there is little or no barrier, and that the other is about the gap.", "The joined cell has rearranged, moving an atom of As in CdSnAs₂ by 2.2 Å, and another search could end elsewhere."]}, "run_times": ["structure search with the learned potential PET-MAD and D3 (118 atoms): 384 s on 16 vCPUs (AMD EPYC).", "r²SCAN+rVV10 potentials and edges of a bulk crystal in our DFT code (8 atoms): 7 s on 16 vCPUs (AMD EPYC).", "HSE06 band edges of a bulk crystal in our DFT code (8 atoms): 13 s on 16 vCPUs (AMD EPYC).", "r²SCAN+rVV10 relaxation of a slab in our DFT code, 3 runs (54 to 118 atoms): 71 to 954 s each on 16 vCPUs (AMD EPYC).", "r²SCAN+rVV10 single point of a slab in our DFT code, 3 runs (54 to 118 atoms): 65 to 349 s each on 16 vCPUs (AMD EPYC, Intel Xeon)."]}